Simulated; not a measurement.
{"series": "Adsorption of the hydrides of Ge, As, Se and Br on amorphous Al₂O₃ with 7.2 F per nm²", "what_changes": "the element", "about": "These values are gathered from the members' own records, and the series may have further members that aren't given here. A pair of members is compared in the methods that have both. The methods disagree on it if two put it in opposite orders, each by more than any stated margin, and it's otherwise too close to tell if one is within that margin. Signs are counted likewise. A percentage is null where the mean size is within the margin. Agreement between methods doesn't show that they're right.", "quantities": [{"quantity": "adsorption energy, in eV", "methods_and_checks": ["Plane-wave PAW DFT, with one adsorbate in a periodic slab's cell. A learned potential proposed the poses, r²SCAN+rVV10 relaxed the best, and the other functionals took its lowest structure, which they relaxed again on metals and left as it was elsewhere, so another form may be lower in them. Each value is for the lowest structure found in which the adsorbate stays whole, counted from the clean slab and the free adsorbate, and is negative for binding. A member that reacted in every start, or in effect in its lowest structure, is missing. Reactions weren't searched for and no barrier was calculated, so a member with no remark on a lower product may be only metastable too. Members can also differ in their cell, as each one's coverage shows, and unlike surfaces in their slab's thickness and in how fully they're ended."], "members": [{"member": "GeH4", "note": "0.9 per nm²; H partly bonded to the surface's Al at 1.98 Å; counted from a metastable form of the clean slab; its class is unchecked against measurements", "r²SCAN+rVV10": -0.47, "rev-vdW-DF2": -0.42, "RPBE-D3": -0.43, "HSE06-D3": -0.54, "ωB97M-V": -0.47}, {"member": "AsH3", "note": "0.9 per nm²; As bonded to the surface's Al at 2.66 Å; counted from a metastable form of the clean slab; its class is unchecked against measurements", "r²SCAN+rVV10": -0.7, "rev-vdW-DF2": -0.62, "RPBE-D3": -0.66, "HSE06-D3": -0.82, "ωB97M-V": -0.7}, {"member": "HBr", "note": "0.9 per nm²; Br bonded to the surface's Al at 2.65 Å, hydrogen-bonded, with 1 Al–F bond of the slab opened; counted from a metastable form of the clean slab; its class is unchecked against measurements", "r²SCAN+rVV10": -0.64, "rev-vdW-DF2": -0.59, "RPBE-D3": -0.59, "HSE06-D3": -0.66, "ωB97M-V": -0.56}], "agreement": {"margin": 0.05, "all methods": {"on_each_member's_sign": {"agree": 3, "disagree": 0}, "on_each_pair's_order": {"agree": 2, "disagree": 0, "too_close_to_tell": 1}}, "rev-vdW-DF2 against r²SCAN+rVV10": {"on_each_member's_sign": {"agree": 3, "disagree": 0}, "on_each_pair's_order": {"agree": 2, "disagree": 0, "too_close_to_tell": 1}, "mean_difference": 0.06, "mean_absolute_difference_as_percent_of_the_mean_size": 9.9, "mean_absolute_difference_in_changes_between_members_as_percent_of_their_mean_size": 13.0}, "RPBE-D3 against r²SCAN+rVV10": {"on_each_member's_sign": {"agree": 3, "disagree": 0}, "on_each_pair's_order": {"agree": 3, "disagree": 0}, "mean_difference": 0.0433, "mean_absolute_difference_as_percent_of_the_mean_size": 7.2, "mean_absolute_difference_in_changes_between_members_as_percent_of_their_mean_size": 4.3}, "HSE06-D3 against r²SCAN+rVV10": {"on_each_member's_sign": {"agree": 3, "disagree": 0}, "on_each_pair's_order": {"agree": 3, "disagree": 0}, "mean_difference": -0.07, "mean_absolute_difference_as_percent_of_the_mean_size": 11.6, "mean_absolute_difference_in_changes_between_members_as_percent_of_their_mean_size": 43.5}, "ωB97M-V against r²SCAN+rVV10": {"on_each_member's_sign": {"agree": 3, "disagree": 0}, "on_each_pair's_order": {"agree": 3, "disagree": 0}, "mean_difference": 0.0267, "mean_absolute_difference_as_percent_of_the_mean_size": 4.4, "mean_absolute_difference_in_changes_between_members_as_percent_of_their_mean_size": 34.8}}}]}